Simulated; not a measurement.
{"material": "Im-3m W(100) on Fm-3m PbS(100)", "family": "metals on semiconductors and insulators", "design": {"substrate": "PbS", "film": "W", "fit": 1}, "method": "One abrupt interface between two stoichiometric slabs in vacuum, at 0 K, with the film strained to the substrate. Indices are on the axes of each space group's standard setting. Each crystal was relaxed beforehand in r²SCAN+rVV10 in VASP. The learned potential PET-MAD ranked its faces and endings, and with D3 chose the arrangement, and but for magnetic metals and some other magnets set the film's thinning and inner displacements and each slab's far face, which DFT holds as they are. r²SCAN+rVV10 in our DFT code (PAW, 480 eV, dipole correction) relaxed up to 6 Å on each side of the interface, and the same atoms of each slab alone, for up to three pairs of endings. The values are those of the pair with the highest work of separation less the cost of its two cuts, which is the potential's less what the bare slabs gain in DFT. Band edges are those of the unstrained bulk crystals in HSE06, plus any spin–orbit shift, lined up by the atoms' potentials in each slab's middle, and followed to the interface along any field there. The spin–orbit shifts of PbS are HSE06's own, on that build. They're how far the whole zone's edges move, against the mean potential, when the coupling is turned on.", "check_against_measurements": {"summary": "The barriers were compared with published measurements on 249 pairs, whatever face was measured and with a pair's two barriers related by its measured gap, and were 0.45 eV off for electrons and 0.53 for holes (root mean square), with the largest misses on wide gaps. Their differences between two substrates under one metal beat predicting none, though for electrons only narrowly without the gaps of over 5 eV, but those between two metals on one substrate didn't: they were 0.44 eV off against 0.38, though 70% of those measured at 0.2 eV or more had the right sign. The works were compared with those of 62 pairs, mostly from liquid drops on ceramics or glass and then raised by 28% (the median by which the solid metals' calculated surface energies exceed their liquids' measured surface tensions), and were 0.76 J/m² too high on average, most of all on nitrides, SiC and diamond, and their differences were worse than predicting none (1.04 against 0.54 J/m²). The dipole is unchecked. Where two metals' barriers were calculated to differ by 0.65 eV or more, the measured difference was typically a third of that, so a ranking of metals is the calculation's, and may not hold in real contacts. The 25 electron barriers that were calculated at 0.6 eV or less, with 1.5 eV or more for holes, were 0.5 eV too low on average. About a fifth of the library was added after this comparison: most of its magnets, ordered alloys and semimetals, every crystal of over 24 atoms, and those with Pr, Nd or a noble gas. Eleven electron barriers with those metals, seven of them Cr's, were then 0.77 eV off, or 0.43 without Cr on BN, which was 2.2 eV too low. Three more were stopped unfinished.", "properties": {"electron barrier": {"bar": "missed, with an error in a change of substrate of 0.63 eV, against a bar of 0.40 and 1.31 for predicting no change", "least_change_taken_as_resolved": "0.65 eV"}, "hole barrier": {"bar": "missed, with an error in a change of substrate of 0.80 eV, against a bar of 0.40 and 1.71 for predicting no change", "least_change_taken_as_resolved": "0.8 eV"}}, "failed": {"a barrier's change between two metals on one substrate": "an error of 0.44 eV, against a bar of 0.40 and 0.38 for predicting no change", "work of separation": "an error in a change of 1.04 J/m², against a bar of 0.45 and 0.54 for predicting no change"}}, "known_limit": "Against measurements of liquid metals on crystals with a gap, this method's works of separation did worse than predicting no change. They are those of ideal, clean faces, and can be many times the measured ones, above all on diamond, SiC and nitrides. Our DFT code often warns that a k-mesh, which is shifted off Γ, lacks the crystal's symmetry. For 107 bulk crystals with that warning, the HSE06 gaps were within 0.1 eV of VASP's. Its effect on the slabs is untested.", "warnings": ["Nothing tests how far the two crystals would react in time, or whether this interface could be grown. Other faces, endings or oxygen contents can give very different values."], "caution": "Some of these results are doubtful; see the notes after them.", "substrate": {"formula": "PbS", "space_group": "Fm-3m", "lattice_lengths_A": [5.944, 5.944, 5.944], "face": "(100)", "cells_in_the_ending": 1, "outer_planes_before_relaxing": "PbS, PbS at 3.0 Å", "on_the_relaxed_bare_face": "each element's outermost atom lies at a depth of 0.0 Å for Pb and 0.0 Å for S", "hse06_gap_eV": 0.3, "r2scan_rvv10_gap_without_spin_orbit_coupling_eV": 0.59, "spin_orbit_coupling_included": true, "bare_ionisation_energy_eV": 4.4, "bare_electron_affinity_eV": 4.1}, "film": {"formula": "W", "space_group": "Im-3m", "lattice_lengths_A": [3.159, 3.159, 3.159], "face": "(100)", "cells_in_the_ending": 1, "outer_planes_before_relaxing": "W, W at 1.6 Å", "note": "The lattice lengths are the unstrained crystal's, and the bare levels the strained film's.", "bare_work_function_eV": 4.45}, "fit": "9 cells of W(100) on 5 of PbS(100), with [010] along [01-3], in 88.3 Å² and 152 atoms; the film is strained by −0.8% and −0.8% in the plane and +0.7% along its normal", "values": {"electron_barrier_eV": 0.22, "hole_barrier_eV": 0.08, "work_of_separation_J_per_m2": 2.86, "shortest_distance_across_A": 2.4, "interface_dipole_eV": 0.13}, "standard_errors": {"electron_barrier_eV": 0.2, "hole_barrier_eV": 0.2, "interface_dipole_eV": 0.2}, "definitions": {"electron_barrier_eV": "The substrate's conduction edge less the Fermi level.", "hole_barrier_eV": "The Fermi level less the substrate's valence edge.", "work_of_separation_J_per_m2": "The energy to part the interface into two relaxed slabs, with the film still strained.", "shortest_distance_across_A": "The shortest distance between an atom of the substrate and one of the film.", "interface_dipole_eV": "How far joining raises the film's levels against the substrate's, from where a common vacuum level puts them.", "standard_errors": "Rough allowances for tied endings, a field in a slab, charge in r²SCAN's bands or a semimetal's gap on the k-mesh. They aren't statistical, and leave out the method's own error."}, "search": ["the learned potential PET-MAD, with D3's dispersion, relaxed 32 placings, and has a work of separation of 2.88 J/m² for this one", "PbS ends, before relaxing and in one cell of its face, in PbS, PbS at 3.0 Å"], "other_endings": [], "bonding": "shortest distance across 2.40 Å (W–S, the film's atom first); contacts within 1.17 times their covalent radii and 0.7 Å of both atoms' shortest: W–S 18.1 per nm² at 2.40–2.57 Å, W–Pb 11.3 per nm² at 2.92–3.08 Å", "structure": {"cell_A": [[4.203, 8.407, 0.0], [-8.407, 4.203, 0.0], [0.0, 0.0, 48.0]], "symbols": "Pb S Pb S Pb S Pb S Pb S Pb S Pb S Pb S Pb S Pb S Pb S Pb S Pb S Pb S Pb S Pb S Pb S Pb S Pb S Pb S Pb S Pb S Pb S Pb S Pb S Pb S Pb S Pb S Pb S Pb S Pb S Pb S Pb S Pb S Pb S Pb S Pb S Pb S Pb S Pb S W W W W W W W W W W W W W W W W W W W W W W W W W W W W W W W W W W W W W W W W W W W W W W W W W W W W W W W W W W W W W W W W W W W W W W W W", "substrate_atoms": 80, "positions_from_the_learned_potential_A": [[-2.1, 6.31, 6.84], [-4.2, 4.21, 6.89], [-4.2, 4.2, 9.66], [-2.1, 6.3, 9.62], [-2.1, 6.3, 12.77], [-4.2, 4.2, 12.77], [-4.2, 4.2, 15.75], [-2.1, 6.3, 15.75], [-2.1, 6.3, 18.72], [-4.2, 4.2, 18.72], [-4.2, 4.2, 21.69], [-2.1, 6.3, 21.69], [-2.14, 6.29, 24.6], [-4.17, 4.22, 24.56], [-2.22, 6.52, 27.78], [0.62, 8.56, 29.19], [-2.1, 10.51, 6.84], [-4.2, 8.41, 6.89], [-4.2, 8.4, 9.66], [-2.1, 10.51, 9.62], [-2.1, 10.51, 12.77], [-4.2, 8.41, 12.77], [-4.2, 8.41, 15.75], [-2.1, 10.51, 15.75], [-2.1, 10.51, 18.72], [-4.2, 8.41, 18.72], [-4.2, 8.41, 21.69], [-2.1, 10.51, 21.69], [-2.14, 10.47, 24.66], [-4.17, 8.44, 24.54], [-2.2, 9.9, 28.13], [-5.07, 4.49, 29.18], [-6.3, 6.31, 6.84], [-8.4, 4.21, 6.89], [-4.2, 12.61, 9.66], [-6.3, 6.3, 9.62], [-6.3, 6.3, 12.77], [0.0, 0.0, 12.77], [0.0, 0.0, 15.75], [-6.3, 6.3, 15.75], [-6.3, 6.3, 18.72], [0.0, 0.0, 18.72], [0.0, 0.0, 21.69], [-6.3, 6.3, 21.69], [-6.3, 6.24, 24.53], [-8.36, 4.23, 24.52], [0.97, 2.63, 27.61], [-4.81, 7.71, 28.3], [2.11, 6.31, 6.84], [0.01, 4.21, 6.89], [0.0, 4.2, 9.66], [2.11, 6.3, 9.62], [2.1, 6.3, 12.77], [0.0, 4.2, 12.77], [0.0, 4.2, 15.75], [2.1, 6.3, 15.75], [2.1, 6.3, 18.72], [0.0, 4.2, 18.72], [0.0, 4.2, 21.69], [2.1, 6.3, 21.69], [2.02, 6.28, 24.53], [0.01, 4.23, 24.54], [3.0, 6.23, 27.65], [-0.13, 0.23, 28.3], [-2.1, 2.1, 6.84], [0.01, 8.41, 6.89], [0.0, 8.4, 9.66], [-2.1, 2.1, 9.62], [-2.1, 2.1, 12.77], [0.0, 8.41, 12.77], [0.0, 8.41, 15.75], [-2.1, 2.1, 15.75], [-2.1, 2.1, 18.72], [0.0, 8.41, 18.72], [0.0, 8.41, 21.69], [-2.1, 2.1, 21.69], [-2.16, 2.08, 24.65], [0.02, 8.44, 24.59], [-2.25, 3.14, 28.12], [0.37, 5.33, 28.3], [0.58, 8.63, 41.16], [-4.33, 2.32, 39.74], [0.58, 8.63, 38.09], [-4.33, 2.32, 36.53], [0.58, 8.63, 34.92], [-4.33, 2.32, 33.33], [0.6, 8.62, 31.78], [-1.5, 7.91, 30.25], [-2.22, 3.02, 41.16], [-2.93, 5.12, 39.74], [-2.23, 3.02, 38.09], [-2.93, 5.12, 36.53], [-2.23, 3.02, 34.91], [-2.93, 5.12, 33.37], [-2.22, 3.02, 31.7], [-4.33, 2.32, 30.13], [-0.82, 5.83, 41.16], [-1.52, 7.93, 39.74], [-0.83, 5.82, 38.09], [-1.53, 7.92, 36.53], [-0.83, 5.82, 34.93], [-1.52, 7.93, 33.37], [-0.83, 5.82, 31.77], [-2.94, 5.13, 30.25], [3.39, 7.23, 41.16], [-1.52, 0.92, 39.74], [3.38, 7.22, 38.09], [-1.53, 0.92, 36.53], [3.38, 7.22, 34.92], [-1.52, 0.92, 33.35], [3.38, 7.21, 31.74], [1.27, 6.46, 30.21], [0.58, 1.62, 41.16], [-0.12, 3.72, 39.74], [0.58, 1.62, 38.09], [-0.13, 3.72, 36.53], [0.57, 1.62, 34.92], [-0.13, 3.72, 33.36], [0.57, 1.63, 31.74], [-1.46, 0.9, 30.19], [1.98, 4.42, 41.16], [1.28, 6.53, 39.74], [1.98, 4.42, 38.09], [1.28, 6.52, 36.53], [1.98, 4.42, 34.93], [1.28, 6.52, 33.36], [1.98, 4.42, 31.77], [-0.09, 3.8, 30.18], [-2.22, 10.03, 41.16], [-7.13, 3.72, 39.74], [-2.23, 10.03, 38.09], [-7.13, 3.72, 36.53], [-2.22, 10.03, 34.91], [-7.13, 3.72, 33.35], [-2.23, 10.02, 31.7], [-4.35, 9.24, 30.18], [-5.02, 4.42, 41.16], [-5.73, 6.53, 39.74], [-5.03, 4.42, 38.09], [-5.73, 6.52, 36.53], [-5.03, 4.42, 34.92], [-5.73, 6.52, 33.36], [-5.05, 4.42, 31.78], [-7.19, 3.74, 30.19], [-3.62, 7.23, 41.16], [-4.33, 9.33, 39.74], [-3.63, 7.22, 38.09], [-4.33, 9.33, 36.53], [-3.63, 7.22, 34.93], [-4.32, 9.32, 33.36], [-3.61, 7.22, 31.77], [-5.71, 6.59, 30.22]], "relaxed_positions_A": [[-2.1, 6.31, 6.84], [-4.2, 4.21, 6.89], [-4.2, 4.2, 9.66], [-2.1, 6.3, 9.62], [-2.1, 6.3, 12.77], [-4.2, 4.2, 12.77], [-4.2, 4.2, 15.75], [-2.1, 6.3, 15.75], [-2.1, 6.3, 18.72], [-4.2, 4.2, 18.72], [-4.2, 4.2, 21.69], [-2.1, 6.3, 21.69], [-2.11, 6.28, 24.57], [-4.19, 4.21, 24.57], [-2.23, 6.53, 27.81], [0.6, 8.55, 29.22], [-2.1, 10.51, 6.84], [-4.2, 8.41, 6.89], [-4.2, 8.4, 9.66], [-2.1, 10.51, 9.62], [-2.1, 10.51, 12.77], [-4.2, 8.41, 12.77], [-4.2, 8.41, 15.75], [-2.1, 10.51, 15.75], [-2.1, 10.51, 18.72], [-4.2, 8.41, 18.72], [-4.2, 8.41, 21.69], [-2.1, 10.51, 21.69], [-2.12, 10.48, 24.59], [-4.19, 8.43, 24.53], [-2.21, 9.9, 28.11], [-5.05, 4.51, 29.22], [-6.3, 6.31, 6.84], [-8.4, 4.21, 6.89], [-4.2, 12.61, 9.66], [-6.3, 6.3, 9.62], [-6.3, 6.3, 12.77], [0.0, 0.0, 12.77], [0.0, 0.0, 15.75], [-6.3, 6.3, 15.75], [-6.3, 6.3, 18.72], [0.0, 0.0, 18.72], [0.0, 0.0, 21.69], [-6.3, 6.3, 21.69], [-6.23, 6.22, 24.48], [-8.39, 4.22, 24.54], [0.97, 2.66, 27.53], [-4.83, 7.74, 28.27], [2.11, 6.31, 6.84], [0.01, 4.21, 6.89], [0.0, 4.2, 9.66], [2.11, 6.3, 9.62], [2.1, 6.3, 12.77], [0.0, 4.2, 12.77], [0.0, 4.2, 15.75], [2.1, 6.3, 15.75], [2.1, 6.3, 18.72], [0.0, 4.2, 18.72], [0.0, 4.2, 21.69], [2.1, 6.3, 21.69], [2.03, 6.27, 24.48], [-0.02, 4.21, 24.55], [3.02, 6.27, 27.62], [-0.11, 0.25, 28.32], [-2.1, 2.1, 6.84], [0.01, 8.41, 6.89], [0.0, 8.4, 9.66], [-2.1, 2.1, 9.62], [-2.1, 2.1, 12.77], [0.0, 8.41, 12.77], [0.0, 8.41, 15.75], [-2.1, 2.1, 15.75], [-2.1, 2.1, 18.72], [0.0, 8.41, 18.72], [0.0, 8.41, 21.69], [-2.1, 2.1, 21.69], [-2.12, 2.05, 24.58], [0.0, 8.42, 24.58], [-2.23, 3.15, 28.1], [0.38, 5.32, 28.27], [0.59, 8.63, 41.16], [-4.32, 2.33, 39.75], [0.58, 8.63, 38.09], [-4.33, 2.32, 36.54], [0.58, 8.63, 34.93], [-4.32, 2.32, 33.34], [0.6, 8.62, 31.78], [-1.52, 7.91, 30.28], [-2.22, 3.03, 41.16], [-2.92, 5.13, 39.75], [-2.22, 3.02, 38.09], [-2.92, 5.13, 36.54], [-2.23, 3.02, 34.92], [-2.92, 5.12, 33.38], [-2.22, 3.02, 31.72], [-4.33, 2.33, 30.15], [-0.81, 5.83, 41.16], [-1.52, 7.93, 39.75], [-0.82, 5.83, 38.09], [-1.52, 7.93, 36.54], [-0.82, 5.83, 34.94], [-1.52, 7.93, 33.37], [-0.82, 5.83, 31.77], [-2.93, 5.14, 30.29], [3.39, 7.23, 41.16], [-1.52, 0.92, 39.75], [3.38, 7.23, 38.09], [-1.52, 0.92, 36.54], [3.39, 7.23, 34.93], [-1.52, 0.93, 33.35], [3.38, 7.22, 31.75], [1.28, 6.43, 30.21], [0.59, 1.63, 41.16], [-0.12, 3.73, 39.75], [0.58, 1.62, 38.09], [-0.12, 3.72, 36.54], [0.57, 1.62, 34.93], [-0.13, 3.72, 33.36], [0.58, 1.63, 31.75], [-1.45, 0.92, 30.2], [1.99, 4.43, 41.16], [1.28, 6.53, 39.75], [1.98, 4.43, 38.09], [1.28, 6.53, 36.54], [1.98, 4.43, 34.94], [1.28, 6.52, 33.37], [1.98, 4.43, 31.77], [-0.09, 3.82, 30.17], [-2.22, 10.03, 41.16], [-7.12, 3.73, 39.75], [-2.22, 10.03, 38.09], [-7.13, 3.72, 36.54], [-2.22, 10.03, 34.92], [-7.13, 3.72, 33.35], [-2.22, 10.03, 31.72], [-4.35, 9.23, 30.18], [-5.02, 4.43, 41.16], [-5.72, 6.53, 39.75], [-5.03, 4.43, 38.09], [-5.73, 6.53, 36.54], [-5.03, 4.42, 34.93], [-5.73, 6.53, 33.37], [-5.05, 4.43, 31.78], [-7.19, 3.73, 30.2], [-3.62, 7.23, 41.16], [-4.32, 9.33, 39.75], [-3.62, 7.23, 38.09], [-4.33, 9.33, 36.54], [-3.62, 7.23, 34.94], [-4.32, 9.33, 33.36], [-3.63, 7.22, 31.78], [-5.73, 6.64, 30.21]], "largest_force_eV_per_A": 0.044}, "notes_on_the_results": {"warnings": ["Spin–orbit coupling may close or invert PbS's gap, so its edges may be out by a few tenths of an eV.", "The Fermi level has reached r²SCAN's own valence band, whose carriers hold it back, so the barriers are less sure. The edges are read just behind the relaxed atoms.", "The joined cell has rearranged, moving an atom of S in PbS by 4.1 Å, and another search could end elsewhere.", "The comparison with measurements had no search of the whole zone, and took every spin–orbit shift from r²SCAN, so it doesn't test how the edges of PbS are found here."]}, "run_times": ["structure search with the learned potential PET-MAD and D3 (152 atoms): 303 s on 16 vCPUs (AMD EPYC).", "r²SCAN+rVV10 potentials and edges of a bulk crystal in our DFT code (2 atoms): 5 s on 16 vCPUs (AMD EPYC).", "HSE06 band edges of a bulk crystal in our DFT code (2 atoms): 8 s on 16 vCPUs (AMD EPYC).", "r²SCAN+rVV10 relaxation of a slab in our DFT code, 3 runs (72 to 152 atoms): 26 to 388 s each on 16 vCPUs (AMD EPYC, Intel Xeon).", "r²SCAN+rVV10 single point of a slab in our DFT code (152 atoms): 252 s on 60 vCPUs (Intel Xeon).", "r²SCAN+rVV10 single point of a slab in our DFT code, 2 runs (72 to 80 atoms): 62 to 203 s each on 16 vCPUs (AMD EPYC, Intel Xeon).", "HSE06 band edges of PbS, at listed points and over the zone, in our DFT code (2 atoms): 9 s on 16 vCPUs (AMD EPYC).", "HSE06 band edges of PbS over the zone, without and with spin–orbit coupling, each started from r²SCAN, in our DFT code (2 atoms): 54 s on 16 vCPUs (Intel Xeon)."]}